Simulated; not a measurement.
{"series": "Wet etching by H₃O⁺ (hydrolysis), with 4 further water molecules: MO₂(OH)–OMO₂OH", "what_changes": "the element M", "about": "These values are gathered from the members' own records, and the series may have further members that aren't given here. A pair of members is compared in the methods that have both. The methods disagree on it if two put it in opposite orders, each by more than any stated margin, and it's otherwise too close to tell if one is within that margin. Signs are counted likewise. A percentage is null where the mean size is within the margin. Agreement between methods doesn't show that they're right.", "quantities": [{"quantity": "the free-energy barrier at 25 °C, in kJ/mol, as the largest rise from the separate reactants, their complex or an intermediate", "methods_and_checks": ["Each cluster is a free molecule, whose name gives the bond that breaks after a dash, or as atoms 1 and 2 of its SMILES, and one step's rate isn't a film's etch rate. The functionals' values are def2-TZVPD single points by PySCF 2.15.1, in SMD water unless another continuum is named, on B3LYP-D4's structures, which a learned potential proposed, and with B3LYP-D4's vibrations. Any CCSD(T) is Psi4 1.11's DLPNO, with MP2's correction to the basis limit and ωB97M-V's solvation. The separate reactants are the cluster alone, and the etchant with its waters, each at 1 mol/L but for water, which is pure. Every method's barrier is along the path whose top is the lowest found by ωB97M-V, though it may start from a minimum beside that path, and every method's highest free energy is on that same path, which needn't be the lowest by the other methods. These calculations missed their check against measurements. ωB97M-V's barriers are 13 kJ/mol (17%) off on average for molecules in water, and order 49 of 53 clearly different pairs rightly, but its differences are about as far off as the measured ones are large. Against films' etch rates it's 27 kJ/mol (30%) off for Si, Ge and their compounds, and 44 (54%) too low for metals' oxides. It orders only 24 of 35 clear pairs of films rightly, and wrongly makes nitride faster than silica in dilute HF, and Ge slower than Si in H₂O₂.", "A metal starts with at most four neighbours here, fewer than it has in many solids, and so may react far more easily than its film. Its levels include its uptake of water, which is taken to be fast, so they aren't like for like with a nonmetal's. It can take up only the case's own few waters, which it shares with any second metal, so it may still have too few.", "Water's own path also runs in such a bath, so a barrier above water's doesn't mean that this etchant slows the step."], "members": [{"member": "MoO₂(OH)–OMoO₂OH", "note": "Hydrolysis.", "ωB97M-V": 42.8, "PBE0-D3(BJ)": 65.5, "r²SCAN-D4": 48.4, "LC-ωPBE-D3(BJ)": 48.2, "ωB97M-V in C-PCM": 31.3}, {"member": "WO₂(OH)–OWO₂OH", "note": "Hydrolysis. Its record lists a doubt.", "ωB97M-V": 42.1, "PBE0-D3(BJ)": 38.0, "r²SCAN-D4": 43.1, "LC-ωPBE-D3(BJ)": 42.0, "ωB97M-V in C-PCM": 50.8}], "agreement": {"margin": 4.0, "all methods": {"on_each_member's_sign": {"agree": 2, "disagree": 0}, "on_each_pair's_order": {"agree": 0, "disagree": 1}}, "PBE0-D3(BJ) against ωB97M-V": {"on_each_member's_sign": {"agree": 2, "disagree": 0}, "on_each_pair's_order": {"agree": 0, "disagree": 0, "too_close_to_tell": 1}, "mean_difference": 9.3, "mean_absolute_difference_as_percent_of_the_mean_size": 31.6, "mean_absolute_difference_in_changes_between_members_as_percent_of_their_mean_size": null}, "r²SCAN-D4 against ωB97M-V": {"on_each_member's_sign": {"agree": 2, "disagree": 0}, "on_each_pair's_order": {"agree": 0, "disagree": 0, "too_close_to_tell": 1}, "mean_difference": 3.3, "mean_absolute_difference_as_percent_of_the_mean_size": 7.8, "mean_absolute_difference_in_changes_between_members_as_percent_of_their_mean_size": null}, "LC-ωPBE-D3(BJ) against ωB97M-V": {"on_each_member's_sign": {"agree": 2, "disagree": 0}, "on_each_pair's_order": {"agree": 0, "disagree": 0, "too_close_to_tell": 1}, "mean_difference": 2.65, "mean_absolute_difference_as_percent_of_the_mean_size": 6.5, "mean_absolute_difference_in_changes_between_members_as_percent_of_their_mean_size": null}, "ωB97M-V in C-PCM against ωB97M-V": {"on_each_member's_sign": {"agree": 2, "disagree": 0}, "on_each_pair's_order": {"agree": 0, "disagree": 0, "too_close_to_tell": 1}, "mean_difference": -1.4, "mean_absolute_difference_as_percent_of_the_mean_size": 23.8, "mean_absolute_difference_in_changes_between_members_as_percent_of_their_mean_size": null}}}, {"quantity": "the path's highest free energy above the separate reactants at 25 °C, in kJ/mol", "methods_and_checks": ["Each cluster is a free molecule, whose name gives the bond that breaks after a dash, or as atoms 1 and 2 of its SMILES, and one step's rate isn't a film's etch rate. The functionals' values are def2-TZVPD single points by PySCF 2.15.1, in SMD water unless another continuum is named, on B3LYP-D4's structures, which a learned potential proposed, and with B3LYP-D4's vibrations. Any CCSD(T) is Psi4 1.11's DLPNO, with MP2's correction to the basis limit and ωB97M-V's solvation. The separate reactants are the cluster alone, and the etchant with its waters, each at 1 mol/L but for water, which is pure. Every method's barrier is along the path whose top is the lowest found by ωB97M-V, though it may start from a minimum beside that path, and every method's highest free energy is on that same path, which needn't be the lowest by the other methods. These calculations missed their check against measurements. ωB97M-V's barriers are 13 kJ/mol (17%) off on average for molecules in water, and order 49 of 53 clearly different pairs rightly, but its differences are about as far off as the measured ones are large. Against films' etch rates it's 27 kJ/mol (30%) off for Si, Ge and their compounds, and 44 (54%) too low for metals' oxides. It orders only 24 of 35 clear pairs of films rightly, and wrongly makes nitride faster than silica in dilute HF, and Ge slower than Si in H₂O₂.", "A metal starts with at most four neighbours here, fewer than it has in many solids, and so may react far more easily than its film. Its levels include its uptake of water, which is taken to be fast, so they aren't like for like with a nonmetal's. It can take up only the case's own few waters, which it shares with any second metal, so it may still have too few.", "Water's own path also runs in such a bath, so a barrier above water's doesn't mean that this etchant slows the step."], "members": [{"member": "MoO₂(OH)–OMoO₂OH", "ωB97M-V": 42.8, "PBE0-D3(BJ)": 65.5, "r²SCAN-D4": 48.4, "LC-ωPBE-D3(BJ)": 48.2, "ωB97M-V in C-PCM": 23.9}, {"member": "WO₂(OH)–OWO₂OH", "ωB97M-V": 7.9, "PBE0-D3(BJ)": 26.4, "r²SCAN-D4": 9.4, "LC-ωPBE-D3(BJ)": 6.9, "ωB97M-V in C-PCM": -14.2}], "agreement": {"margin": 4.0, "all methods": {"on_each_member's_sign": {"agree": 1, "disagree": 1}, "on_each_pair's_order": {"agree": 1, "disagree": 0}}, "PBE0-D3(BJ) against ωB97M-V": {"on_each_member's_sign": {"agree": 2, "disagree": 0}, "on_each_pair's_order": {"agree": 1, "disagree": 0}, "mean_difference": 20.6, "mean_absolute_difference_as_percent_of_the_mean_size": 81.3, "mean_absolute_difference_in_changes_between_members_as_percent_of_their_mean_size": 12.0}, "r²SCAN-D4 against ωB97M-V": {"on_each_member's_sign": {"agree": 2, "disagree": 0}, "on_each_pair's_order": {"agree": 1, "disagree": 0}, "mean_difference": 3.55, "mean_absolute_difference_as_percent_of_the_mean_size": 14.0, "mean_absolute_difference_in_changes_between_members_as_percent_of_their_mean_size": 11.7}, "LC-ωPBE-D3(BJ) against ωB97M-V": {"on_each_member's_sign": {"agree": 2, "disagree": 0}, "on_each_pair's_order": {"agree": 1, "disagree": 0}, "mean_difference": 2.2, "mean_absolute_difference_as_percent_of_the_mean_size": 12.6, "mean_absolute_difference_in_changes_between_members_as_percent_of_their_mean_size": 18.3}, "ωB97M-V in C-PCM against ωB97M-V": {"on_each_member's_sign": {"agree": 1, "disagree": 1}, "on_each_pair's_order": {"agree": 1, "disagree": 0}, "mean_difference": -20.5, "mean_absolute_difference_as_percent_of_the_mean_size": 80.9, "mean_absolute_difference_in_changes_between_members_as_percent_of_their_mean_size": 9.2}}}]}